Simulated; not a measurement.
{"material": "C2/c Nb₂O₅(100) on R-3m RbDyS₂(10-14)", "family": "junctions of semiconductors and insulators", "design": {"substrate": "RbDyS2", "film": "Nb2O5", "fit": 1}, "method": "One abrupt interface between two stoichiometric slabs in vacuum, at 0 K, with the film strained to the substrate. Indices are on the axes of each space group's standard setting. Each crystal was relaxed beforehand in r²SCAN+rVV10 in VASP. The learned potential PET-MAD ranked its faces and endings, and with D3 chose the arrangement, and but for magnetic metals and some other magnets set the film's thinning and inner displacements and each slab's far face, which DFT holds as they are. r²SCAN+rVV10 in our DFT code (PAW, 480 eV, dipole correction) relaxed up to 6 Å on each side of the interface, and the same atoms of each slab alone, for up to three pairs of endings. The values are those of the pair with the highest work of separation less the cost of its two cuts, which is the potential's less what the bare slabs gain in DFT. Band edges are those of the unstrained bulk crystals in HSE06, plus any spin–orbit shift from r²SCAN in VASP, lined up by the atoms' potentials in each slab's middle, and followed to the interface along any field there.", "check_against_measurements": {"summary": "The valence offsets were compared with published measurements on 103 pairs, whatever face was measured, and the conduction offsets on 40, many of them derived from measured gaps. They were 0.91 and 0.93 eV off (root mean square). Half of the valence offsets were within 0.38 eV, but 19 missed by over 1 eV, and the worst by 3.9 eV. Sorted afterwards, those with a face that is said to be made neutral by a partly filled plane, or with a warning of a field, did no better than predicting no change, and those with a gap of over 6 eV were about 1.2 eV off. The work and the dipole are unchecked. About a fifth of the library was added after this comparison: most of its magnets, ordered alloys and semimetals, every crystal of over 24 atoms, and those with Pr, Nd or a noble gas.", "properties": {"valence offset": {"bar": "missed, with a mean error in a change of 0.92 eV, against a bar of 0.35 and 1.76 for predicting no change", "least_change_taken_as_resolved": "0.95 eV"}, "conduction offset": {"bar": "missed, with a mean error in a change of 0.70 eV, against a bar of 0.35 and 1.42 for predicting no change", "least_change_taken_as_resolved": "0.95 eV"}}}, "known_limit": "Where our DFT code holds a lanthanide's 4f shell in the core, it uses pslibrary's PAW files with an added f projector. That projector was set by agreement with VASP, so a repeat in VASP isn't wholly independent. Our DFT code often warns that a k-mesh, which is shifted off Γ, lacks the crystal's symmetry. For 107 bulk crystals with that warning, the HSE06 gaps were within 0.1 eV of VASP's. Its effect on the slabs is untested.", "warnings": ["The 4f electrons of Dy are held in the core, as for a trivalent atom, by pslibrary's PAW files with an added f projector that was set by agreement with VASP.", "Nothing tests how far the two crystals would react in time, or whether this interface could be grown. Other faces, endings or oxygen contents can give very different values."], "caution": "Some of these results are doubtful; see the notes after them.", "substrate": {"formula": "RbDyS2", "space_group": "R-3m", "lattice_lengths_A": [4.041, 4.041, 22.827], "face": "(10-14)", "cells_in_the_ending": 1, "outer_planes_before_relaxing": "RbDyS, S at 0.5 Å, RbDyS at 3.1 Å", "on_the_relaxed_bare_face": "each element's outermost atom lies at a depth of 0.0 Å for Rb, 0.1 Å for S and 0.5 Å for Dy", "hse06_gap_eV": 3.14, "r2scan_rvv10_gap_without_spin_orbit_coupling_eV": 2.6, "spin_orbit_coupling_included": true, "bare_ionisation_energy_eV": 5.17, "bare_electron_affinity_eV": 2.03}, "film": {"formula": "Nb2O5", "space_group": "C2/c", "lattice_lengths_A": [12.77, 4.868, 5.545], "face": "(100)", "cells_in_the_ending": 1, "outer_planes_before_relaxing": "O₂, Nb₂ at 0.8 Å, O₂ at 1.2 Å, O₂ at 2.5 Å", "on_the_relaxed_bare_face": "each element's outermost atom lies at a depth of 0.0 Å for O and 0.8 Å for Nb", "note": "The lattice lengths are the unstrained crystal's, and the bare levels the strained film's.", "hse06_gap_eV": 4.11, "r2scan_rvv10_gap_without_spin_orbit_coupling_eV": 3.09, "spin_orbit_coupling_included": true, "bare_ionisation_energy_eV": 8.77, "bare_electron_affinity_eV": 4.67}, "fit": "4 cells of Nb₂O₅(100) on 3 of RbDyS₂(10-14), with [010] along [3-2-1-1], in 108.2 Å² and 252 atoms; the film is strained by +0.8% and −0.6% in the plane and −0.1% along its normal", "values": {"valence_offset_eV": -2.68, "conduction_offset_eV": -1.71, "work_of_separation_J_per_m2": 0.7, "shortest_distance_across_A": 2.34, "interface_dipole_eV": 0.92, "alignment": "staggered (type II), with the lower conduction edge in Nb₂O₅ and the higher valence edge in RbDyS₂"}, "standard_errors": {}, "definitions": {"valence_offset_eV": "The film's valence edge less the substrate's.", "conduction_offset_eV": "The film's conduction edge less the substrate's.", "work_of_separation_J_per_m2": "The energy to part the interface into two relaxed slabs, with the film still strained.", "shortest_distance_across_A": "The shortest distance between an atom of the substrate and one of the film.", "interface_dipole_eV": "How far joining raises the film's levels against the substrate's, from where a common vacuum level puts them."}, "search": ["the learned potential PET-MAD, with D3's dispersion, relaxed 32 placings, and has a work of separation of 0.77 J/m² for this one", "RbDyS₂ ends, before relaxing and in one cell of its face, in RbDyS, S at 0.5 Å, RbDyS at 3.1 Å", "Nb₂O₅ ends, before relaxing and in one cell of its face, in O₂, Nb₂ at 0.8 Å, O₂ at 1.2 Å, O₂ at 2.5 Å", "the potential has no spin, and was given Y in place of Dy"], "other_endings": [], "bonding": "shortest distance across 2.34 Å (O–Dy, the film's atom first); contacts within 1.17 times their covalent radii and 0.7 Å of both atoms' shortest: O–Dy 3.7 per nm² at 2.34–2.71 Å, Nb–S 1.8 per nm² at 2.53–2.55 Å, O–Rb 4.6 per nm² at 2.78–3.20 Å, Nb–Rb 0.9 per nm² at 3.43 Å", "structure": {"cell_A": [[4.041, 8.926, 0.0], [-8.083, 8.926, 0.0], [0.0, 0.0, 51.2]], "symbols": "S Rb Dy S S Rb Dy S S Rb Dy S S Rb Dy S S Rb Dy S S Rb Dy S S Rb Dy S S Rb Dy S S Rb Dy S S Rb Dy S S Rb Dy S S Rb Dy S S Rb Dy S S Rb Dy S S Rb Dy S S Rb Dy S S Rb Dy S S Rb Dy S S Rb Dy S S Rb Dy S S Rb Dy S O O Nb Nb O O O O O O Nb Nb O O O O Nb Nb O O O O O O Nb Nb O O O O Nb Nb O O O O O O Nb Nb O O O O Nb Nb O O O O O O Nb Nb O O O O Nb Nb O O O O O O Nb Nb O O O O Nb Nb O O O O O O Nb Nb O O O O Nb Nb O O O O O O Nb Nb O O O O Nb Nb O O O O O O Nb Nb O O O O Nb Nb O O O O O O Nb Nb O O O O Nb Nb O O O O O O Nb Nb O O O O Nb Nb O O O O O O Nb Nb O O O O Nb Nb O O O O O O Nb Nb O O", "substrate_atoms": 84, "positions_from_the_learned_potential_A": [[-2.02, 9.46, 6.56], [-4.04, 15.71, 6.52], [-4.04, 11.18, 7.0], [-2.02, 13.1, 6.99], [-4.04, 11.28, 9.64], [-6.06, 8.65, 9.74], [-2.02, 13.19, 9.74], [-4.04, 6.1, 9.96], [-2.02, 13.13, 12.53], [-4.04, 10.53, 12.75], [-4.04, 15.0, 12.75], [-6.06, 7.93, 12.98], [-4.04, 14.96, 15.51], [-2.02, 12.36, 15.74], [-6.06, 7.9, 15.74], [-0.0, 9.76, 15.96], [-6.06, 7.87, 18.49], [-4.04, 14.19, 18.72], [-4.04, 9.73, 18.72], [-2.02, 11.59, 18.94], [-4.04, 9.67, 21.46], [-6.08, 7.09, 21.91], [-2.03, 11.58, 21.75], [-4.06, 4.52, 21.88], [-1.91, 11.53, 24.37], [-4.11, 8.96, 24.87], [-4.06, 13.13, 24.99], [-2.26, 15.13, 25.21], [-6.06, 9.46, 6.56], [0.01, 6.78, 6.52], [-0.0, 2.26, 7.0], [-6.06, 13.1, 6.99], [0.0, 2.36, 9.64], [2.02, 8.65, 9.74], [-6.06, 13.19, 9.74], [-4.04, 15.03, 9.96], [-6.06, 13.13, 12.53], [0.0, 1.61, 12.75], [-0.0, 6.07, 12.75], [2.02, 7.93, 12.98], [0.0, 6.04, 15.51], [-6.06, 12.36, 15.74], [2.02, 7.9, 15.74], [-4.04, 9.76, 15.96], [2.02, 7.87, 18.49], [-0.0, 5.27, 18.72], [0.0, 0.8, 18.72], [-6.06, 11.59, 18.94], [-0.01, 0.74, 21.45], [2.03, 7.08, 21.82], [-6.04, 11.55, 21.76], [-4.06, 13.41, 22.04], [-6.16, 11.44, 24.45], [3.87, 8.91, 24.73], [-0.03, 4.51, 24.63], [2.04, 6.25, 25.06], [2.02, 9.46, 6.56], [-4.04, 6.78, 6.52], [-0.0, 11.18, 7.0], [-2.02, 4.17, 6.99], [0.0, 11.28, 9.64], [-2.02, 8.65, 9.74], [-2.02, 4.27, 9.74], [-0.0, 6.1, 9.96], [-2.02, 4.21, 12.53], [-0.0, 10.53, 12.75], [-4.04, 6.07, 12.75], [-2.02, 7.93, 12.98], [-4.04, 6.04, 15.51], [-2.02, 3.44, 15.74], [-2.02, 7.9, 15.74], [-0.0, 0.84, 15.96], [-2.02, 7.87, 18.49], [-4.04, 5.27, 18.72], [-0.0, 9.73, 18.72], [-2.02, 2.67, 18.94], [0.02, 9.69, 21.46], [-2.01, 7.09, 21.6], [-2.02, 2.66, 21.73], [0.04, 4.5, 21.85], [-2.0, 2.66, 24.42], [0.01, 8.98, 24.76], [-3.94, 4.53, 24.7], [-2.03, 6.34, 24.57], [-1.9, 6.26, 44.66], [2.52, 9.35, 44.68], [-0.06, 6.53, 43.88], [-4.51, 16.82, 43.89], [1.75, 7.05, 43.9], [-0.7, 8.37, 43.94], [3.72, 8.42, 42.09], [-0.38, 6.05, 42.09], [1.3, 7.72, 40.75], [-1.46, 8.3, 40.75], [3.02, 7.99, 40.35], [-0.53, 6.82, 40.34], [0.06, 10.24, 39.55], [0.85, 5.31, 39.55], [2.82, 7.11, 38.45], [0.01, 7.58, 38.46], [-0.15, 9.34, 37.65], [1.38, 6.07, 37.64], [1.58, 9.65, 37.26], [-5.75, 13.52, 37.26], [1.21, 6.87, 35.92], [-0.86, 8.92, 35.92], [-1.22, 6.14, 34.58], [3.08, 8.97, 34.59], [0.51, 6.44, 34.19], [-4.06, 16.42, 34.2], [2.59, 6.44, 33.39], [0.35, 8.21, 33.39], [0.3, 5.54, 32.22], [-3.49, 17.18, 32.28], [2.34, 5.53, 31.32], [0.91, 8.95, 31.57], [-0.93, 8.07, 31.08], [1.8, 7.47, 31.06], [0.83, 9.84, 29.85], [1.79, 5.22, 29.51], [-4.49, 15.53, 27.84], [0.77, 7.38, 27.83], [0.45, 9.3, 28.14], [1.96, 5.9, 27.63], [2.26, 9.4, 27.28], [-2.25, 6.57, 27.6], [0.12, 10.72, 44.66], [0.5, 4.89, 44.68], [1.96, 11.0, 43.88], [-6.53, 12.35, 43.89], [-0.27, 2.59, 43.9], [-2.72, 3.9, 43.94], [1.7, 3.95, 42.09], [1.64, 10.51, 42.09], [-0.72, 3.25, 40.75], [0.56, 12.77, 40.75], [1.0, 3.53, 40.35], [1.49, 11.28, 40.34], [-1.96, 5.77, 39.55], [2.87, 9.77, 39.55], [0.8, 2.65, 38.45], [-2.01, 3.12, 38.46], [-2.17, 4.88, 37.65], [-0.64, 1.6, 37.64], [-0.45, 5.19, 37.26], [-7.77, 9.06, 37.26], [-0.81, 2.41, 35.92], [-2.88, 4.46, 35.92], [0.8, 10.6, 34.58], [1.05, 4.5, 34.59], [-1.51, 1.98, 34.19], [-6.08, 11.95, 34.2], [0.57, 1.98, 33.39], [-1.67, 3.74, 33.39], [2.33, 10.0, 32.31], [-5.57, 12.72, 32.24], [0.42, 1.11, 31.56], [-1.13, 4.49, 31.45], [-2.96, 3.6, 31.12], [-0.19, 3.0, 31.06], [-1.37, 5.14, 29.67], [-0.37, 0.54, 29.87], [-6.64, 11.16, 28.24], [-1.29, 2.84, 28.2], [-1.71, 4.69, 27.84], [-0.25, 1.2, 28.17], [-0.11, 4.85, 26.91], [-0.16, 10.75, 27.18], [-4.93, 12.95, 44.66], [-4.55, 7.12, 44.68], [-3.09, 13.23, 43.88], [-3.5, 5.66, 43.89], [-1.28, 13.75, 43.9], [-3.73, 15.06, 43.94], [-3.35, 6.19, 42.09], [-3.41, 12.74, 42.09], [-1.73, 14.41, 40.75], [-4.5, 15.0, 40.75], [-4.05, 5.76, 40.35], [-3.56, 13.52, 40.34], [-7.01, 8.0, 39.55], [-2.18, 12.0, 39.55], [-4.25, 4.88, 38.45], [-3.02, 14.28, 38.46], [-3.18, 16.04, 37.65], [-1.65, 12.76, 37.64], [-5.5, 7.42, 37.26], [-0.69, 11.29, 37.26], [-1.82, 13.57, 35.92], [-3.89, 15.62, 35.92], [-4.25, 12.84, 34.58], [-4.0, 6.73, 34.59], [-2.52, 13.14, 34.19], [-3.05, 5.26, 34.2], [-0.44, 13.14, 33.39], [-2.68, 14.9, 33.39], [-2.72, 12.23, 32.28], [-2.49, 6.0, 32.29], [-0.65, 12.27, 31.49], [-2.16, 15.68, 31.42], [-3.99, 14.8, 31.07], [-1.24, 14.16, 31.09], [-6.34, 7.46, 29.66], [-1.21, 11.85, 29.65], [-3.56, 4.31, 27.07], [-1.87, 14.16, 28.2], [-2.41, 15.99, 27.75], [-1.24, 12.42, 27.87], [-4.71, 7.51, 27.26], [-5.19, 13.06, 27.01], [-6.95, 8.49, 44.66], [-2.53, 11.58, 44.68], [-5.11, 8.76, 43.88], [-1.48, 10.12, 43.89], [-3.3, 9.28, 43.9], [-5.75, 10.6, 43.94], [-1.33, 10.65, 42.09], [-5.43, 8.28, 42.09], [-3.76, 9.95, 40.75], [-6.52, 10.54, 40.75], [-2.03, 10.23, 40.35], [-5.58, 9.05, 40.34], [-4.99, 12.47, 39.55], [-4.2, 7.54, 39.55], [-2.23, 9.35, 38.45], [-5.04, 9.82, 38.46], [-5.2, 11.58, 37.65], [-3.67, 8.3, 37.64], [-3.48, 11.88, 37.26], [-2.72, 6.83, 37.26], [-3.84, 9.11, 35.92], [-5.91, 11.16, 35.92], [-6.27, 8.37, 34.58], [-1.98, 11.2, 34.59], [-4.54, 8.68, 34.19], [-1.03, 9.72, 34.2], [-2.46, 8.67, 33.39], [-4.7, 10.44, 33.39], [-4.77, 7.78, 32.3], [-0.51, 10.48, 32.29], [-2.64, 7.8, 31.6], [-4.15, 11.19, 31.54], [-5.96, 10.28, 31.05], [-3.2, 9.74, 31.07], [-4.28, 12.06, 29.81], [-3.51, 7.35, 29.94], [-1.46, 8.92, 28.34], [-4.09, 9.82, 27.9], [-4.81, 11.52, 28.11], [-3.12, 8.04, 28.28], [-2.88, 11.97, 27.14], [-7.21, 8.81, 27.27]], "relaxed_positions_A": [[-2.02, 9.46, 6.56], [-4.04, 15.71, 6.52], [-4.04, 11.18, 7.0], [-2.02, 13.1, 6.99], [-4.04, 11.28, 9.64], [-6.06, 8.65, 9.74], [-2.02, 13.19, 9.74], [-4.04, 6.1, 9.96], [-2.02, 13.13, 12.53], [-4.04, 10.53, 12.75], [-4.04, 15.0, 12.75], [-6.06, 7.93, 12.98], [-4.04, 14.96, 15.51], [-2.02, 12.36, 15.74], [-6.06, 7.9, 15.74], [0.0, 9.76, 15.96], [-6.06, 7.87, 18.49], [-4.04, 14.19, 18.72], [-4.04, 9.73, 18.72], [-2.02, 11.59, 18.94], [-4.04, 9.68, 21.49], [-6.09, 7.1, 21.82], [-2.03, 11.57, 21.71], [-4.05, 4.52, 21.9], [-1.91, 11.54, 24.39], [-4.11, 8.94, 24.81], [-4.08, 13.1, 24.94], [-2.29, 15.12, 25.24], [-6.06, 9.46, 6.56], [0.01, 6.78, 6.52], [-0.0, 2.26, 7.0], [-6.06, 13.1, 6.99], [0.0, 2.36, 9.64], [2.02, 8.65, 9.74], [-6.06, 13.19, 9.74], [-4.04, 15.03, 9.96], [-6.06, 13.13, 12.53], [0.0, 1.61, 12.75], [0.0, 6.07, 12.75], [2.02, 7.93, 12.98], [0.0, 6.04, 15.51], [-6.06, 12.36, 15.74], [2.02, 7.9, 15.74], [-4.04, 9.76, 15.96], [2.02, 7.87, 18.49], [0.0, 5.27, 18.72], [0.0, 0.8, 18.72], [-6.06, 11.59, 18.94], [-0.01, 0.76, 21.48], [2.03, 7.09, 21.74], [-6.04, 11.54, 21.72], [-4.06, 13.4, 22.1], [-6.17, 11.42, 24.47], [3.87, 8.91, 24.68], [-0.03, 4.5, 24.57], [2.03, 6.25, 25.06], [2.02, 9.46, 6.56], [-4.04, 6.78, 6.52], [-0.0, 11.18, 7.0], [-2.02, 4.17, 6.99], [0.0, 11.28, 9.64], [-2.02, 8.65, 9.74], [-2.02, 4.27, 9.74], [-0.0, 6.1, 9.96], [-2.02, 4.21, 12.53], [0.0, 10.53, 12.75], [-4.04, 6.07, 12.75], [-2.02, 7.93, 12.98], [-4.04, 6.04, 15.51], [-2.02, 3.44, 15.74], [-2.02, 7.9, 15.74], [0.0, 0.84, 15.96], [-2.02, 7.87, 18.49], [-4.04, 5.27, 18.72], [0.0, 9.73, 18.72], [-2.02, 2.67, 18.94], [0.02, 9.7, 21.49], [-2.01, 7.1, 21.6], [-2.02, 2.64, 21.68], [0.04, 4.5, 21.86], [-1.99, 2.65, 24.45], [0.0, 8.99, 24.71], [-3.92, 4.49, 24.64], [-2.03, 6.32, 24.63], [-1.89, 6.24, 44.64], [2.54, 9.33, 44.66], [-0.04, 6.52, 43.85], [-4.49, 16.8, 43.87], [1.76, 7.03, 43.87], [-0.69, 8.35, 43.92], [3.73, 8.4, 42.06], [-0.37, 6.03, 42.06], [1.31, 7.7, 40.73], [-1.45, 8.29, 40.73], [3.04, 7.98, 40.32], [-0.52, 6.8, 40.32], [0.07, 10.22, 39.53], [0.87, 5.29, 39.52], [2.84, 7.1, 38.42], [0.02, 7.57, 38.43], [-0.14, 9.33, 37.62], [1.4, 6.05, 37.62], [1.59, 9.64, 37.24], [-5.73, 13.5, 37.23], [1.23, 6.86, 35.9], [-0.85, 8.91, 35.9], [-1.2, 6.12, 34.55], [3.09, 8.95, 34.56], [0.52, 6.43, 34.17], [-4.04, 16.4, 34.17], [2.6, 6.42, 33.37], [0.36, 8.19, 33.36], [0.31, 5.53, 32.2], [-3.48, 17.16, 32.26], [2.34, 5.52, 31.28], [0.9, 8.95, 31.53], [-0.93, 8.06, 31.07], [1.8, 7.47, 31.05], [0.83, 9.85, 29.83], [1.78, 5.21, 29.51], [-4.5, 15.53, 27.83], [0.75, 7.37, 27.78], [0.44, 9.31, 28.1], [1.94, 5.92, 27.57], [2.26, 9.39, 27.26], [-2.24, 6.57, 27.61], [0.13, 10.7, 44.64], [0.52, 4.87, 44.66], [1.98, 10.98, 43.85], [-6.51, 12.34, 43.87], [-0.26, 2.57, 43.87], [-2.71, 3.89, 43.92], [1.71, 3.94, 42.06], [1.65, 10.49, 42.06], [-0.71, 3.24, 40.73], [0.57, 12.75, 40.73], [1.01, 3.52, 40.32], [1.5, 11.27, 40.32], [-1.95, 5.76, 39.53], [2.89, 9.75, 39.52], [0.82, 2.63, 38.42], [-2.0, 3.1, 38.43], [-2.16, 4.86, 37.62], [-0.62, 1.59, 37.62], [-0.43, 5.17, 37.24], [-7.75, 9.04, 37.23], [-0.79, 2.4, 35.9], [-2.87, 4.44, 35.9], [0.82, 10.59, 34.55], [1.07, 4.49, 34.56], [-1.5, 1.96, 34.17], [-6.06, 11.94, 34.17], [0.58, 1.96, 33.37], [-1.66, 3.73, 33.36], [2.35, 9.98, 32.29], [-5.56, 12.7, 32.23], [0.41, 1.09, 31.52], [-1.13, 4.49, 31.4], [-2.96, 3.6, 31.1], [-0.19, 2.98, 31.05], [-1.37, 5.12, 29.63], [-0.38, 0.54, 29.83], [-6.63, 11.14, 28.22], [-1.3, 2.85, 28.21], [-1.72, 4.71, 27.76], [-0.28, 1.24, 28.13], [-0.1, 4.83, 26.89], [-0.17, 10.75, 27.16], [-4.92, 12.93, 44.64], [-4.54, 7.1, 44.66], [-3.07, 13.21, 43.85], [-3.48, 5.64, 43.87], [-1.27, 13.73, 43.87], [-3.72, 15.04, 43.92], [-3.34, 6.17, 42.06], [-3.4, 12.72, 42.06], [-1.72, 14.39, 40.73], [-4.48, 14.98, 40.73], [-4.04, 5.75, 40.32], [-3.55, 13.5, 40.32], [-7.0, 7.99, 39.53], [-2.17, 11.99, 39.52], [-4.24, 4.87, 38.42], [-3.01, 14.26, 38.43], [-3.17, 16.02, 37.62], [-1.63, 12.74, 37.62], [-5.48, 7.4, 37.24], [-0.68, 11.27, 37.23], [-1.8, 13.55, 35.9], [-3.88, 15.6, 35.9], [-4.23, 12.82, 34.55], [-3.98, 6.72, 34.56], [-2.51, 13.12, 34.17], [-3.03, 5.24, 34.17], [-0.43, 13.12, 33.37], [-2.67, 14.88, 33.36], [-2.7, 12.22, 32.26], [-2.48, 5.99, 32.27], [-0.66, 12.26, 31.43], [-2.17, 15.68, 31.35], [-3.98, 14.79, 31.04], [-1.23, 14.14, 31.06], [-6.32, 7.46, 29.64], [-1.21, 11.84, 29.62], [-3.58, 4.29, 27.06], [-1.87, 14.17, 28.23], [-2.43, 16.0, 27.64], [-1.27, 12.46, 27.84], [-4.7, 7.51, 27.25], [-5.22, 13.07, 27.0], [-6.94, 8.47, 44.64], [-2.51, 11.57, 44.66], [-5.09, 8.75, 43.85], [-1.46, 10.11, 43.87], [-3.29, 9.27, 43.87], [-5.74, 10.58, 43.92], [-1.32, 10.63, 42.06], [-5.42, 8.26, 42.06], [-3.74, 9.93, 40.73], [-6.5, 10.52, 40.73], [-2.02, 10.21, 40.32], [-5.57, 9.04, 40.32], [-4.98, 12.45, 39.53], [-4.19, 7.52, 39.52], [-2.21, 9.33, 38.42], [-5.03, 9.8, 38.43], [-5.19, 11.56, 37.62], [-3.65, 8.28, 37.62], [-3.46, 11.87, 37.24], [-2.7, 6.81, 37.23], [-3.82, 9.09, 35.9], [-5.9, 11.14, 35.9], [-6.25, 8.36, 34.55], [-1.96, 11.18, 34.56], [-4.53, 8.66, 34.17], [-1.01, 9.71, 34.17], [-2.45, 8.66, 33.37], [-4.69, 10.42, 33.36], [-4.75, 7.78, 32.28], [-0.5, 10.47, 32.27], [-2.65, 7.78, 31.57], [-4.15, 11.2, 31.5], [-5.96, 10.27, 31.04], [-3.21, 9.73, 31.05], [-4.29, 12.06, 29.79], [-3.51, 7.34, 29.92], [-1.46, 8.92, 28.36], [-4.07, 9.83, 27.89], [-4.81, 11.53, 28.07], [-3.12, 8.06, 28.26], [-2.92, 12.0, 27.13], [-7.2, 8.79, 27.24]], "largest_force_eV_per_A": 0.063}, "notes_on_the_results": {"warnings": ["Alone, the slab of Nb₂O₅ has states deep in its gap, as a face that isn't fully reconstructed does. Its bare levels, the dipole and the work may therefore be far from a real surface's, and so may the line-up where the crystals hardly bond.", "The joined cell has rearranged, moving an atom of O in Nb₂O₅ by 1.4 Å, and another search could end elsewhere."]}, "run_times": ["structure search with the learned potential PET-MAD and D3 (252 atoms): 1,020 s on 16 vCPUs (AMD EPYC).", "r²SCAN+rVV10 potentials and edges of a bulk crystal in our DFT code, 2 runs (4 to 14 atoms): 4 to 8 s each on 16 vCPUs (AMD EPYC, Intel Xeon).", "HSE06 band edges of a bulk crystal in our DFT code (4 atoms): 16 s on 16 vCPUs (AMD EPYC).", "HSE06 band edges of a bulk crystal in our DFT code (14 atoms): 19 s on 16 vCPUs (Intel Xeon).", "r²SCAN+rVV10 relaxation of a slab in our DFT code, 3 runs (84 to 252 atoms): 92 to 1,238 s each on 16 vCPUs (Intel Xeon).", "r²SCAN+rVV10 single point of a slab in our DFT code (252 atoms): 198 s on 60 vCPUs (Intel Xeon).", "r²SCAN+rVV10 single point of a slab in our DFT code, 2 runs (84 to 168 atoms): 77 to 131 s each on 16 vCPUs (Intel Xeon)."]}